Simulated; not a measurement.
{"material": "I4/mmm SrGa₄(112) on P6₃cm GdInO₃(10-10)", "family": "metals on semiconductors and insulators", "design": {"substrate": "GdInO3", "film": "SrGa4", "fit": 1}, "method": "One abrupt interface between two stoichiometric slabs in vacuum, at 0 K, with the film strained to the substrate. Indices are on the axes of each space group's standard setting. Each crystal was relaxed beforehand in r²SCAN+rVV10 in VASP. The learned potential PET-MAD ranked its faces and endings, and with D3 chose the arrangement, and but for magnetic metals and some other magnets set the film's thinning and inner displacements and each slab's far face, which DFT holds as they are. r²SCAN+rVV10 in our DFT code (PAW, 480 eV, dipole correction) relaxed up to 6 Å on each side of the interface, and the same atoms of each slab alone, for up to three pairs of endings. The values are those of the pair with the highest work of separation less the cost of its two cuts, which is the potential's less what the bare slabs gain in DFT. Band edges are those of the unstrained bulk crystals in HSE06, plus any spin–orbit shift from r²SCAN in VASP, lined up by the atoms' potentials in each slab's middle, and followed to the interface along any field there.", "check_against_measurements": {"summary": "The barriers were compared with published measurements on 249 pairs, whatever face was measured and with a pair's two barriers related by its measured gap, and were 0.45 eV off for electrons and 0.53 for holes (root mean square), with the largest misses on wide gaps. Their differences between two substrates under one metal beat predicting none, though for electrons only narrowly without the gaps of over 5 eV, but those between two metals on one substrate didn't: they were 0.44 eV off against 0.38, though 70% of those measured at 0.2 eV or more had the right sign. The works were compared with those of 62 pairs, mostly from liquid drops on ceramics or glass and then raised by 28% (the median by which the solid metals' calculated surface energies exceed their liquids' measured surface tensions), and were 0.76 J/m² too high on average, most of all on nitrides, SiC and diamond, and their differences were worse than predicting none (1.04 against 0.54 J/m²). The dipole is unchecked. Where two metals' barriers were calculated to differ by 0.65 eV or more, the measured difference was typically a third of that, so a ranking of metals is the calculation's, and may not hold in real contacts. The 25 electron barriers that were calculated at 0.6 eV or less, with 1.5 eV or more for holes, were 0.5 eV too low on average. About a fifth of the library was added after this comparison: most of its magnets, ordered alloys and semimetals, every crystal of over 24 atoms, and those with Pr, Nd or a noble gas. Eleven electron barriers with those metals, seven of them Cr's, were then 0.77 eV off, or 0.43 without Cr on BN, which was 2.2 eV too low. Three more were stopped unfinished.", "properties": {"electron barrier": {"bar": "missed, with an error in a change of substrate of 0.63 eV, against a bar of 0.40 and 1.31 for predicting no change", "least_change_taken_as_resolved": "0.65 eV"}, "hole barrier": {"bar": "missed, with an error in a change of substrate of 0.80 eV, against a bar of 0.40 and 1.71 for predicting no change", "least_change_taken_as_resolved": "0.8 eV"}}, "failed": {"a barrier's change between two metals on one substrate": "an error of 0.44 eV, against a bar of 0.40 and 0.38 for predicting no change", "work of separation": "an error in a change of 1.04 J/m², against a bar of 0.45 and 0.54 for predicting no change"}}, "known_limit": "Against measurements of liquid metals on crystals with a gap, this method's works of separation did worse than predicting no change. They are those of ideal, clean faces, and can be many times the measured ones, above all on diamond, SiC and nitrides. Where our DFT code holds a lanthanide's 4f shell in the core, it uses pslibrary's PAW files with an added f projector. That projector was set by agreement with VASP, so a repeat in VASP isn't wholly independent.", "warnings": ["The 4f electrons of Gd are held in the core, as for a trivalent atom, by pslibrary's PAW files with an added f projector that was set by agreement with VASP.", "Only those faces of GdInO₃ that have small cells were tried, so it may have one of lower energy.", "Nothing tests how far the two crystals would react in time, or whether this interface could be grown. Other faces, endings or oxygen contents can give very different values."], "caution": "Some of these results are doubtful; see the notes after them.", "substrate": {"formula": "GdInO3", "space_group": "P6_3cm", "lattice_lengths_A": [6.323, 6.323, 12.297], "face": "(10-10)", "cells_in_the_ending": 1, "outer_planes_before_relaxing": "Gd₂In₂O₄, O₂ at 0.3 Å, Gd₂In₂O₆ at 2.0 Å", "on_the_relaxed_bare_face": "each element's outermost atom lies at a depth of 0.0 Å for O, 0.2 Å for In and 0.3 Å for Gd", "hse06_gap_eV": 3.54, "r2scan_rvv10_gap_without_spin_orbit_coupling_eV": 2.57, "spin_orbit_coupling_included": true, "bare_ionisation_energy_eV": 6.39, "bare_electron_affinity_eV": 2.85}, "film": {"formula": "SrGa4", "space_group": "I4/mmm", "lattice_lengths_A": [4.405, 4.405, 10.643], "face": "(112)", "cells_in_the_ending": 1, "outer_planes_before_relaxing": "Ga, SrGa₂ at 0.6 Å, Ga at 1.3 Å, Ga at 2.7 Å", "on_the_relaxed_bare_face": "each element's outermost atom lies at a depth of 0.0 Å for Ga and 0.4 Å for Sr", "note": "The lattice lengths are the unstrained crystal's, and the bare levels the strained film's.", "bare_work_function_eV": 3.83}, "fit": "2 cells of SrGa₄(112) on 1 of GdInO₃(10-10), with [1-10] along [1-210], in 77.8 Å² and 170 atoms; the film is strained by +1.5% and −0.3% in the plane and −0.2% along its normal", "values": {"electron_barrier_eV": 0.33, "hole_barrier_eV": 3.21, "work_of_separation_J_per_m2": 1.4, "shortest_distance_across_A": 1.99, "interface_dipole_eV": 0.65}, "standard_errors": {"work_of_separation_J_per_m2": 0.01, "electron_barrier_eV": 0.21, "hole_barrier_eV": 0.21, "interface_dipole_eV": 0.21, "shortest_distance_across_A": 0.02}, "definitions": {"electron_barrier_eV": "The substrate's conduction edge less the Fermi level.", "hole_barrier_eV": "The Fermi level less the substrate's valence edge.", "work_of_separation_J_per_m2": "The energy to part the interface into two relaxed slabs, with the film still strained.", "shortest_distance_across_A": "The shortest distance between an atom of the substrate and one of the film.", "interface_dipole_eV": "How far joining raises the film's levels against the substrate's, from where a common vacuum level puts them.", "standard_errors": "Rough allowances for tied endings, a field in a slab, charge in r²SCAN's bands or a semimetal's gap on the k-mesh. They aren't statistical, and leave out the method's own error."}, "search": ["the learned potential PET-MAD, with D3's dispersion, relaxed 48 placings of 3 pairs of endings, and has a work of separation of 1.47 J/m² for this one", "GdInO₃ ends, before relaxing and in one cell of its face, in Gd₂In₂O₄, O₂ at 0.3 Å, Gd₂In₂O₆ at 2.0 Å", "SrGa₄ ends, before relaxing and in one cell of its face, in Ga, SrGa₂ at 0.6 Å, Ga at 1.3 Å, Ga at 2.7 Å", "the potential has no spin, and was given Y in place of Gd"], "other_endings": ["in the same DFT with GdInO₃ ending in Gd₂In₂O₄, O₂ at 0.3 Å, Gd₂In₂O₄ at 1.9 Å, O₂ at 2.1 Å, which ranks 0.01 J/m² behind: electron barrier 0.48 eV, hole barrier 3.06 eV, dipole +0.51 eV and work of separation 1.39 J/m², with a bare ionisation energy of 6.38 eV for GdInO₃ and Ga–O nearest across (its joined cell's furthest atom, of Ga, moved 0.54 Å)", "in the same DFT with GdInO₃ ending in Gd₂In₂O₆, Gd₂In₂O₄ at 1.8 Å, O₂ at 2.0 Å, which ranks 0.03 J/m² behind: electron barrier 0.33 eV, hole barrier 3.22 eV, dipole +0.68 eV and work of separation 1.37 J/m², with a bare ionisation energy of 6.37 eV for GdInO₃ and Ga–O nearest across (its joined cell's furthest atom, of Ga, moved 1.24 Å; less sure, for charge in r²SCAN's own bands and a rearranged joined cell)", "another pair of endings ties with the first, in this ranking or in the potential's alone, so its values could have come first"], "bonding": "shortest distance across 1.99 Å (Ga–O, the film's atom first); contacts within 1.17 times their covalent radii and 0.7 Å of both atoms' shortest: Ga–O 2.6 per nm² at 1.99–2.02 Å, Sr–O 5.1 per nm² at 2.40–2.49 Å, Ga–In 3.9 per nm² at 2.75–3.07 Å, Ga–Gd 3.9 per nm² at 3.13–3.42 Å", "structure": {"cell_A": [[6.323, 0.0, 0.0], [0.0, 12.297, 0.0], [0.0, 0.0, 48.0]], "symbols": "O O Gd Gd In In O O O O Gd Gd In In O O O O O O O O Gd Gd O O In In O O O O In In Gd Gd O O O O Gd Gd In In O O O O O O O O Gd Gd In In O O O O O O In In Gd Gd O O O O Gd Gd In In O O O O O O O O Gd Gd O O In In O O O O In In Gd Gd O O O O Gd Gd In In O O O O O O O O Gd Gd O O In In O O Ga Sr Ga Ga Ga Ga Sr Ga Ga Ga Ga Sr Ga Ga Ga Ga Sr Ga Ga Ga Ga Sr Ga Ga Ga Ga Sr Ga Ga Ga Ga Sr Ga Ga Ga Ga Sr Ga Ga Ga Ga Sr Ga Ga Ga Ga Sr Ga Ga Ga", "substrate_atoms": 120, "positions_from_the_learned_potential_A": [[1.78, 0.85, 7.07], [4.55, 7.0, 7.07], [6.25, 5.62, 7.36], [0.07, 11.77, 7.36], [1.84, 2.87, 7.28], [4.49, 9.02, 7.28], [6.12, 3.33, 7.12], [0.21, 9.48, 7.12], [2.12, 4.88, 7.29], [4.21, 11.03, 7.29], [3.18, 0.01, 8.89], [3.15, 6.16, 8.89], [1.12, 8.97, 8.91], [5.21, 2.82, 8.92], [3.18, 8.58, 8.96], [3.14, 2.43, 8.97], [1.27, 11.11, 9.04], [5.05, 4.96, 9.04], [0.89, 6.87, 8.94], [5.44, 0.72, 8.94], [4.14, 11.08, 10.61], [2.18, 4.94, 10.61], [0.0, 11.87, 10.81], [6.32, 5.72, 10.81], [0.02, 9.3, 10.73], [6.31, 3.15, 10.73], [4.24, 8.98, 10.77], [2.09, 2.83, 10.77], [4.3, 6.9, 10.93], [2.02, 0.75, 10.94], [5.18, 0.76, 12.4], [1.15, 6.91, 12.4], [5.27, 2.84, 12.56], [1.05, 8.99, 12.56], [3.16, 5.71, 12.56], [3.16, 11.86, 12.56], [3.16, 3.18, 12.56], [3.16, 9.32, 12.56], [5.36, 4.93, 12.71], [0.97, 11.08, 12.71], [6.32, 0.02, 14.39], [6.32, 6.17, 14.39], [4.21, 8.99, 14.39], [2.11, 2.84, 14.39], [6.32, 8.61, 14.39], [6.32, 2.46, 14.39], [4.39, 11.08, 14.39], [1.93, 4.93, 14.39], [4.03, 6.91, 14.39], [2.29, 0.76, 14.39], [0.97, 11.08, 16.06], [5.36, 4.93, 16.06], [3.16, 11.86, 16.21], [3.16, 5.71, 16.21], [1.05, 8.99, 16.21], [5.27, 2.84, 16.21], [3.16, 9.32, 16.21], [3.16, 3.18, 16.21], [1.15, 6.91, 16.37], [5.18, 0.76, 16.37], [2.02, 0.76, 17.88], [4.31, 6.91, 17.88], [2.11, 2.84, 18.04], [4.22, 8.99, 18.04], [0.0, 5.71, 18.04], [0.0, 11.86, 18.04], [0.0, 3.18, 18.04], [0.0, 9.32, 18.04], [2.2, 4.93, 18.19], [4.13, 11.08, 18.19], [3.16, 0.02, 19.86], [3.16, 6.17, 19.86], [1.05, 8.99, 19.86], [5.27, 2.84, 19.86], [3.16, 8.61, 19.86], [3.16, 2.46, 19.86], [1.23, 11.08, 19.86], [5.09, 4.93, 19.86], [0.87, 6.91, 19.86], [5.45, 0.76, 19.86], [4.13, 11.08, 21.54], [2.2, 4.93, 21.54], [6.32, 11.86, 21.69], [6.32, 5.71, 21.69], [6.32, 9.32, 21.69], [6.32, 3.18, 21.69], [4.22, 8.99, 21.69], [2.11, 2.84, 21.69], [4.31, 6.91, 21.85], [2.02, 0.76, 21.85], [5.2, 0.78, 23.32], [1.13, 6.92, 23.35], [5.27, 2.85, 23.54], [1.05, 8.99, 23.53], [3.16, 5.71, 23.41], [3.17, 11.87, 23.41], [3.16, 3.14, 23.51], [3.15, 9.34, 23.49], [5.35, 4.93, 23.67], [0.97, 11.1, 23.66], [0.0, 0.0, 25.23], [6.32, 6.21, 25.31], [4.19, 8.98, 25.3], [2.04, 2.81, 25.3], [6.3, 8.65, 25.38], [6.22, 2.4, 25.47], [4.44, 11.14, 25.23], [1.86, 4.91, 25.2], [4.03, 6.89, 25.23], [2.26, 0.73, 25.25], [0.84, 11.33, 27.08], [5.32, 5.13, 27.03], [3.05, 11.69, 26.85], [3.14, 5.67, 26.82], [2.93, 9.48, 26.84], [3.16, 3.31, 27.03], [0.94, 9.06, 27.29], [5.33, 2.99, 27.37], [1.31, 6.89, 27.23], [4.6, 0.77, 27.76], [3.17, 10.73, 40.93], [0.0, 5.88, 40.53], [4.95, 8.97, 40.51], [1.38, 8.97, 40.51], [3.17, 7.08, 40.14], [0.0, 9.52, 38.3], [3.17, 10.63, 37.71], [1.67, 7.57, 37.87], [4.67, 7.57, 37.86], [0.01, 11.78, 37.2], [3.16, 7.96, 35.73], [0.0, 9.05, 35.1], [4.75, 5.97, 35.1], [1.59, 5.97, 35.1], [3.17, 10.13, 34.47], [6.3, 6.31, 33.0], [3.13, 7.44, 32.57], [1.66, 10.52, 32.35], [4.76, 10.55, 32.38], [6.21, 8.5, 31.82], [3.34, 10.97, 30.23], [0.12, 12.21, 29.18], [5.11, 9.13, 29.44], [1.61, 9.06, 30.05], [3.36, 7.33, 29.49], [3.17, 4.58, 40.93], [0.0, 12.03, 40.53], [4.95, 2.82, 40.51], [1.38, 2.82, 40.51], [3.17, 0.93, 40.14], [0.0, 3.37, 38.3], [3.17, 4.49, 37.71], [1.67, 1.42, 37.87], [4.67, 1.42, 37.86], [0.01, 5.63, 37.2], [3.16, 1.82, 35.73], [0.0, 2.9, 35.1], [4.75, 12.12, 35.1], [1.59, 12.12, 35.1], [3.17, 3.98, 34.47], [0.08, 0.18, 32.97], [3.23, 1.3, 32.49], [1.66, 4.4, 32.32], [4.72, 4.38, 32.37], [0.15, 2.42, 31.86], [3.09, 4.89, 30.21], [0.06, 5.94, 29.06], [4.87, 2.97, 30.07], [2.02, 3.02, 28.67], [3.42, 1.03, 29.35]], "relaxed_positions_A": [[1.78, 0.85, 7.07], [4.55, 7.0, 7.07], [6.25, 5.62, 7.36], [0.07, 11.77, 7.36], [1.84, 2.87, 7.28], [4.49, 9.02, 7.28], [6.12, 3.33, 7.12], [0.21, 9.48, 7.12], [2.12, 4.88, 7.29], [4.21, 11.03, 7.29], [3.18, 0.01, 8.89], [3.15, 6.16, 8.89], [1.12, 8.97, 8.91], [5.21, 2.82, 8.92], [3.18, 8.58, 8.96], [3.14, 2.43, 8.97], [1.27, 11.11, 9.04], [5.05, 4.96, 9.04], [0.89, 6.87, 8.94], [5.44, 0.72, 8.94], [4.14, 11.08, 10.61], [2.18, 4.94, 10.61], [0.0, 11.87, 10.81], [6.32, 5.72, 10.81], [0.02, 9.3, 10.73], [6.31, 3.15, 10.73], [4.24, 8.98, 10.77], [2.09, 2.83, 10.77], [4.3, 6.9, 10.93], [2.02, 0.75, 10.94], [5.18, 0.76, 12.4], [1.15, 6.91, 12.4], [5.27, 2.84, 12.56], [1.05, 8.99, 12.56], [3.16, 5.71, 12.56], [3.16, 11.86, 12.56], [3.16, 3.18, 12.56], [3.16, 9.32, 12.56], [5.36, 4.93, 12.71], [0.97, 11.08, 12.71], [6.32, 0.02, 14.39], [6.32, 6.17, 14.39], [4.21, 8.99, 14.39], [2.11, 2.84, 14.39], [6.32, 8.61, 14.39], [6.32, 2.46, 14.39], [4.39, 11.08, 14.39], [1.93, 4.93, 14.39], [4.03, 6.91, 14.39], [2.29, 0.76, 14.39], [0.97, 11.08, 16.06], [5.36, 4.93, 16.06], [3.16, 11.86, 16.21], [3.16, 5.71, 16.21], [1.05, 8.99, 16.21], [5.27, 2.84, 16.21], [3.16, 9.32, 16.21], [3.16, 3.18, 16.21], [1.15, 6.91, 16.37], [5.18, 0.76, 16.37], [2.02, 0.76, 17.88], [4.31, 6.91, 17.88], [2.11, 2.84, 18.04], [4.22, 8.99, 18.04], [0.0, 5.71, 18.04], [0.0, 11.86, 18.04], [0.0, 3.18, 18.04], [0.0, 9.32, 18.04], [2.2, 4.93, 18.19], [4.13, 11.08, 18.19], [3.16, 0.02, 19.86], [3.16, 6.17, 19.86], [1.05, 8.99, 19.86], [5.27, 2.84, 19.86], [3.16, 8.61, 19.86], [3.16, 2.46, 19.86], [1.23, 11.08, 19.86], [5.09, 4.93, 19.86], [0.87, 6.91, 19.86], [5.45, 0.76, 19.86], [4.13, 11.08, 21.54], [2.2, 4.93, 21.54], [6.32, 11.86, 21.69], [6.32, 5.71, 21.69], [6.32, 9.32, 21.69], [6.32, 3.18, 21.69], [4.22, 8.99, 21.69], [2.11, 2.84, 21.69], [4.31, 6.91, 21.85], [2.02, 0.76, 21.85], [5.19, 0.79, 23.33], [1.14, 6.94, 23.35], [5.27, 2.85, 23.57], [1.04, 9.0, 23.57], [3.15, 5.7, 23.46], [3.17, 11.87, 23.46], [3.14, 3.15, 23.52], [3.15, 9.35, 23.49], [5.36, 4.92, 23.68], [0.95, 11.1, 23.69], [-0.01, 0.02, 25.32], [6.32, 6.23, 25.38], [4.18, 8.97, 25.32], [2.06, 2.81, 25.35], [6.29, 8.66, 25.41], [6.23, 2.41, 25.49], [4.43, 11.12, 25.27], [1.86, 4.91, 25.24], [4.03, 6.88, 25.26], [2.27, 0.73, 25.3], [0.83, 11.33, 27.17], [5.34, 5.14, 27.11], [3.06, 11.68, 26.94], [3.14, 5.67, 26.91], [2.89, 9.44, 26.83], [3.2, 3.3, 27.05], [0.92, 9.06, 27.37], [5.38, 2.99, 27.44], [1.27, 6.89, 27.28], [4.66, 0.76, 27.81], [3.17, 10.72, 41.02], [0.01, 5.87, 40.63], [4.96, 8.95, 40.61], [1.39, 8.95, 40.6], [3.18, 7.06, 40.24], [0.01, 9.51, 38.39], [3.17, 10.62, 37.8], [1.68, 7.55, 37.96], [4.67, 7.55, 37.96], [0.01, 11.77, 37.29], [3.17, 7.95, 35.82], [0.01, 9.03, 35.19], [4.76, 5.96, 35.19], [1.59, 5.96, 35.19], [3.18, 10.11, 34.56], [6.31, 6.32, 33.03], [3.14, 7.42, 32.66], [1.67, 10.53, 32.42], [4.74, 10.57, 32.48], [6.21, 8.53, 31.89], [3.35, 11.02, 30.29], [0.14, 12.23, 29.29], [5.07, 9.16, 29.53], [1.6, 9.11, 30.09], [3.33, 7.36, 29.54], [3.17, 4.57, 41.02], [0.01, 12.02, 40.63], [4.96, 2.8, 40.61], [1.39, 2.8, 40.6], [3.18, 0.91, 40.24], [0.01, 3.36, 38.39], [3.17, 4.47, 37.8], [1.68, 1.4, 37.96], [4.67, 1.4, 37.96], [0.01, 5.62, 37.29], [3.17, 1.8, 35.82], [0.01, 2.88, 35.19], [4.76, 12.11, 35.19], [1.59, 12.11, 35.19], [3.18, 3.97, 34.56], [0.09, 0.21, 33.03], [3.23, 1.3, 32.57], [1.68, 4.41, 32.38], [4.73, 4.39, 32.45], [0.15, 2.44, 31.92], [3.12, 4.93, 30.25], [0.06, 5.95, 29.16], [4.87, 3.02, 30.13], [2.06, 3.04, 28.69], [3.48, 1.07, 29.39]], "largest_force_eV_per_A": 0.034}, "notes_on_the_results": {"warnings": ["The Fermi level has reached r²SCAN's own conduction band, whose carriers hold it back, so the barriers are less sure. The edges are read just behind the relaxed atoms.", "The joined cell has rearranged, moving an atom of Ga in SrGa₄ by 1.2 Å, and another search could end elsewhere."]}, "run_times": ["structure search with the learned potential PET-MAD and D3 (170 atoms): 501 s on 16 vCPUs (AMD EPYC).", "r²SCAN+rVV10 potentials and edges of a bulk crystal in our DFT code (30 atoms): 11 s on 16 vCPUs (AMD EPYC).", "HSE06 band edges of a bulk crystal in our DFT code (30 atoms): 59 s on 60 vCPUs (AMD EPYC).", "r²SCAN+rVV10 relaxation of a slab in our DFT code, 7 runs (120 to 170 atoms): 504 to 4,161 s each on 16 vCPUs (AMD EPYC, Intel Xeon).", "r²SCAN+rVV10 single point of a slab in our DFT code, 3 runs (170 atoms): 964 to 2,621 s each on 60 vCPUs (AMD EPYC).", "r²SCAN+rVV10 single point of a slab in our DFT code, 3 runs (120 atoms): 496 to 1,225 s each on 16 vCPUs (AMD EPYC, Intel Xeon).", "r²SCAN+rVV10 relaxation of a slab in our DFT code (50 atoms): 84 s on 16 vCPUs (AMD EPYC).", "r²SCAN+rVV10 single point of a slab in our DFT code (50 atoms): 59 s on 16 vCPUs (AMD EPYC)."]}